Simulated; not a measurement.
{"material": "I4/mmm BaO₂(001) on Pnma NaMgF₃(010)", "family": "junctions of semiconductors and insulators", "design": {"substrate": "NaMgF3", "film": "BaO2", "fit": 1}, "method": "One abrupt interface between two stoichiometric slabs in vacuum, at 0 K, with the film strained to the substrate. Indices are on the axes of each space group's standard setting. Each crystal was relaxed beforehand in r²SCAN+rVV10 in VASP. The learned potential PET-MAD ranked its faces and endings, and with D3 chose the arrangement, and but for magnetic metals and some other magnets set the film's thinning and inner displacements and each slab's far face, which DFT holds as they are. r²SCAN+rVV10 in our DFT code (PAW, 480 eV, dipole correction) relaxed up to 6 Å on each side of the interface, and the same atoms of each slab alone, for up to three pairs of endings. The values are those of the pair with the highest work of separation less the cost of its two cuts, which is the potential's less what the bare slabs gain in DFT. Band edges are those of the unstrained bulk crystals in HSE06, plus any spin–orbit shift from r²SCAN in VASP, lined up by the atoms' potentials in each slab's middle, and followed to the interface along any field there.", "check_against_measurements": {"summary": "The valence offsets were compared with published measurements on 103 pairs, whatever face was measured, and the conduction offsets on 40, many of them derived from measured gaps. They were 0.91 and 0.93 eV off (root mean square). Half of the valence offsets were within 0.38 eV, but 19 missed by over 1 eV, and the worst by 3.9 eV. Sorted afterwards, those with a face that is said to be made neutral by a partly filled plane, or with a warning of a field, did no better than predicting no change, and those with a gap of over 6 eV were about 1.2 eV off. The work and the dipole are unchecked. About a fifth of the library was added after this comparison: most of its magnets, ordered alloys and semimetals, every crystal of over 24 atoms, and those with Pr, Nd or a noble gas.", "properties": {"valence offset": {"bar": "missed, with a mean error in a change of 0.92 eV, against a bar of 0.35 and 1.76 for predicting no change", "least_change_taken_as_resolved": "0.95 eV"}, "conduction offset": {"bar": "missed, with a mean error in a change of 0.70 eV, against a bar of 0.35 and 1.42 for predicting no change", "least_change_taken_as_resolved": "0.95 eV"}}}, "known_limit": "Our DFT code often warns that a k-mesh, which is shifted off Γ, lacks the crystal's symmetry. For 107 bulk crystals with that warning, the HSE06 gaps were within 0.1 eV of VASP's. Its effect on the slabs is untested.", "warnings": ["Nothing tests how far the two crystals would react in time, or whether this interface could be grown. Other faces, endings or oxygen contents can give very different values."], "substrate": {"formula": "NaMgF3", "space_group": "Pnma", "lattice_lengths_A": [5.442, 7.553, 5.269], "face": "(010)", "cells_in_the_ending": 1, "outer_planes_before_relaxing": "F₂, Mg₂ at 0.4 Å, F₂ at 0.8 Å, Na₂F₂ at 2.3 Å", "on_the_relaxed_bare_face": "each element's outermost atom lies at a depth of 0.0 Å for F, 0.5 Å for Mg and 2.2 Å for Na", "hse06_gap_eV": 9.61, "r2scan_rvv10_gap_without_spin_orbit_coupling_eV": 8.16, "spin_orbit_coupling_included": false, "bare_ionisation_energy_eV": 9.79, "bare_electron_affinity_eV": 0.18}, "film": {"formula": "BaO2", "space_group": "I4/mmm", "lattice_lengths_A": [3.79, 3.79, 6.813], "face": "(001)", "cells_in_the_ending": 1, "outer_planes_before_relaxing": "O, Ba at 0.7 Å, O at 1.5 Å", "on_the_relaxed_bare_face": "each element's outermost atom lies at a depth of 0.0 Å for O and 0.8 Å for Ba", "note": "The lattice lengths are the unstrained crystal's, and the bare levels the strained film's.", "hse06_gap_eV": 3.86, "r2scan_rvv10_gap_without_spin_orbit_coupling_eV": 2.68, "spin_orbit_coupling_included": true, "bare_ionisation_energy_eV": 5.55, "bare_electron_affinity_eV": 1.7}, "fit": "2 cells of BaO₂(001) on 1 of NaMgF₃(010), with [1-10] along [001], in 28.7 Å² and 86 atoms; the film is strained by +1.5% and −1.7% in the plane and +0.4% along its normal", "values": {"valence_offset_eV": 3.61, "conduction_offset_eV": -2.15, "work_of_separation_J_per_m2": 1.08, "shortest_distance_across_A": 2.06, "interface_dipole_eV": -0.63, "alignment": "straddling (type I), with the lower conduction edge in BaO₂ and the higher valence edge in BaO₂"}, "standard_errors": {}, "definitions": {"valence_offset_eV": "The film's valence edge less the substrate's.", "conduction_offset_eV": "The film's conduction edge less the substrate's.", "work_of_separation_J_per_m2": "The energy to part the interface into two relaxed slabs, with the film still strained.", "shortest_distance_across_A": "The shortest distance between an atom of the substrate and one of the film.", "interface_dipole_eV": "How far joining raises the film's levels against the substrate's, from where a common vacuum level puts them."}, "search": ["the learned potential PET-MAD, with D3's dispersion, relaxed 32 placings of 2 pairs of endings, and has a work of separation of 1.06 J/m² for this one", "NaMgF₃ ends, before relaxing and in one cell of its face, in F₂, Mg₂ at 0.4 Å, F₂ at 0.8 Å, Na₂F₂ at 2.3 Å", "BaO₂ ends, before relaxing and in one cell of its face, in O, Ba at 0.7 Å, O at 1.5 Å"], "other_endings": ["in the same DFT with NaMgF₃ ending in Na₂F₂, F₂ at 1.5 Å, Mg₂ at 1.9 Å, F₂ at 2.3 Å, which ranks 0.21 J/m² behind: valence offset +4.22 eV, conduction offset −1.53 eV, dipole +0.54 eV and work of separation 0.87 J/m², with a bare ionisation energy of 9.23 eV for NaMgF₃ and O–Na nearest across (its joined cell's furthest atom, of Na, moved 0.18 Å)"], "bonding": "shortest distance across 2.06 Å (O–Mg, the film's atom first); contacts within 1.17 times their covalent radii and 0.7 Å of both atoms' shortest: O–Mg 7.0 per nm² at 2.06 Å, Ba–F 7.0 per nm² at 2.77 Å", "structure": {"cell_A": [[5.269, 0.0, 0.0], [0.0, 5.442, 0.0], [0.0, 0.0, 51.2]], "symbols": "Na Na F F F F Mg Mg F F Na Na F F F F Mg Mg F F Na Na F F F F Mg Mg F F Na Na F F F F Mg Mg F F Na Na F F F F Mg Mg F F O Ba O O Ba O O Ba O O Ba O O Ba O O Ba O O Ba O O Ba O O Ba O O Ba O O Ba O O Ba O", "substrate_atoms": 50, "positions_from_the_learned_potential_A": [[2.7, 0.33, 6.98], [5.2, 3.05, 6.97], [3.04, 2.55, 6.8], [4.86, 5.27, 6.8], [1.02, 1.64, 8.34], [1.61, 4.36, 8.35], [0.01, 0.01, 8.7], [2.62, 2.73, 8.7], [4.24, 3.81, 9.08], [3.67, 1.09, 9.08], [2.71, 5.14, 10.63], [5.19, 2.42, 10.63], [2.13, 2.89, 10.61], [0.5, 0.17, 10.61], [3.68, 1.1, 12.13], [4.22, 3.82, 12.13], [2.63, 2.72, 12.51], [0.0, 0.0, 12.51], [1.59, 4.34, 12.89], [1.05, 1.62, 12.89], [2.56, 0.3, 14.4], [0.07, 3.02, 14.4], [3.14, 2.55, 14.4], [4.76, 5.27, 14.4], [1.05, 1.62, 15.91], [1.59, 4.34, 15.91], [0.0, 0.0, 16.29], [2.63, 2.72, 16.29], [4.22, 3.82, 16.67], [3.68, 1.1, 16.67], [2.71, 5.15, 18.18], [5.19, 2.43, 18.18], [2.13, 2.89, 18.18], [0.51, 0.17, 18.18], [3.68, 1.1, 19.7], [4.22, 3.82, 19.7], [2.63, 2.72, 20.07], [0.01, 5.44, 20.07], [1.59, 4.34, 20.47], [1.05, 1.62, 20.47], [2.56, 0.28, 22.01], [0.07, 3.0, 22.0], [3.1, 2.57, 21.98], [4.8, 5.28, 21.98], [1.03, 1.64, 23.63], [1.6, 4.36, 23.63], [5.24, 0.01, 23.88], [2.67, 2.73, 23.88], [4.32, 3.74, 24.15], [3.58, 1.01, 24.14], [5.27, 2.8, 44.4], [5.27, 0.08, 43.64], [5.27, 2.81, 42.91], [5.27, 0.09, 41.0], [5.27, 2.81, 40.26], [0.0, 0.09, 39.52], [0.0, 2.81, 37.6], [0.0, 0.09, 36.85], [0.0, 2.81, 36.1], [0.0, 0.09, 34.18], [0.0, 2.81, 33.43], [0.0, 0.09, 32.68], [0.0, 2.81, 30.76], [0.01, 0.09, 30.02], [5.25, 2.81, 29.27], [0.05, 0.01, 27.38], [5.22, 2.8, 26.59], [0.17, 0.2, 25.93], [2.63, 0.08, 44.4], [2.63, 2.8, 43.64], [2.63, 0.08, 42.91], [2.63, 2.81, 41.0], [2.63, 0.09, 40.26], [2.64, 2.81, 39.52], [2.64, 0.09, 37.6], [2.64, 2.81, 36.85], [2.64, 0.09, 36.1], [2.64, 2.81, 34.18], [2.64, 0.09, 33.43], [2.64, 2.81, 32.68], [2.64, 0.09, 30.76], [2.63, 2.81, 30.02], [2.65, 0.09, 29.27], [2.59, 2.73, 27.38], [2.69, 0.08, 26.58], [2.47, 2.91, 25.93]], "relaxed_positions_A": [[2.7, 0.33, 6.98], [5.2, 3.05, 6.97], [3.04, 2.55, 6.8], [4.86, 5.27, 6.8], [1.02, 1.64, 8.34], [1.61, 4.36, 8.35], [0.01, 0.01, 8.7], [2.62, 2.73, 8.7], [4.24, 3.81, 9.08], [3.67, 1.09, 9.08], [2.71, 5.14, 10.63], [5.19, 2.42, 10.63], [2.13, 2.89, 10.61], [0.5, 0.17, 10.61], [3.68, 1.1, 12.13], [4.22, 3.82, 12.13], [2.63, 2.72, 12.51], [0.0, 0.0, 12.51], [1.59, 4.34, 12.89], [1.05, 1.62, 12.89], [2.56, 0.3, 14.4], [0.07, 3.02, 14.4], [3.14, 2.55, 14.4], [4.76, 5.27, 14.4], [1.05, 1.62, 15.91], [1.59, 4.34, 15.91], [0.0, 0.0, 16.29], [2.63, 2.72, 16.29], [4.22, 3.82, 16.67], [3.68, 1.1, 16.67], [2.71, 5.15, 18.18], [5.19, 2.43, 18.18], [2.13, 2.89, 18.18], [0.51, 0.17, 18.18], [3.68, 1.1, 19.7], [4.22, 3.82, 19.7], [2.63, 2.72, 20.08], [0.01, 5.44, 20.08], [1.6, 4.35, 20.47], [1.04, 1.63, 20.47], [2.56, 0.27, 22.02], [0.07, 2.99, 22.02], [3.1, 2.56, 21.98], [4.81, 5.28, 21.98], [1.03, 1.63, 23.62], [1.6, 4.35, 23.63], [5.24, 0.0, 23.88], [2.67, 2.72, 23.88], [4.32, 3.73, 24.15], [3.58, 1.01, 24.14], [5.27, 2.8, 44.41], [5.27, 0.08, 43.65], [5.27, 2.8, 42.92], [5.27, 0.09, 41.01], [5.27, 2.81, 40.27], [0.0, 0.09, 39.53], [0.0, 2.81, 37.6], [0.0, 0.09, 36.86], [0.0, 2.81, 36.11], [0.0, 0.09, 34.19], [0.0, 2.81, 33.44], [0.0, 0.09, 32.69], [0.0, 2.81, 30.77], [0.01, 0.09, 30.03], [5.25, 2.8, 29.28], [0.06, -0.0, 27.38], [5.21, 2.8, 26.6], [0.16, 0.2, 25.93], [2.63, 0.08, 44.41], [2.63, 2.8, 43.65], [2.63, 0.08, 42.92], [2.63, 2.81, 41.01], [2.63, 0.08, 40.27], [2.64, 2.81, 39.53], [2.63, 0.09, 37.6], [2.64, 2.81, 36.86], [2.64, 0.09, 36.11], [2.63, 2.81, 34.19], [2.64, 0.09, 33.44], [2.64, 2.81, 32.69], [2.63, 0.09, 30.77], [2.62, 2.81, 30.03], [2.65, 0.08, 29.28], [2.58, 2.72, 27.38], [2.69, 0.08, 26.59], [2.47, 2.92, 25.93]], "largest_force_eV_per_A": 0.015}, "run_times": ["structure search with the learned potential PET-MAD and D3 (86 atoms): 201 s on 16 vCPUs (AMD EPYC).", "r²SCAN+rVV10 potentials and edges of a bulk crystal in our DFT code, 2 runs (3 to 20 atoms): 4 to 5 s each on 16 vCPUs (AMD EPYC, Intel Xeon).", "HSE06 band edges of a bulk crystal in our DFT code, 2 runs (3 to 20 atoms): 8 to 13 s each on 16 vCPUs (AMD EPYC).", "r²SCAN+rVV10 relaxation of a slab in our DFT code, 5 runs (36 to 86 atoms): 51 to 207 s each on 16 vCPUs (AMD EPYC, Intel Xeon).", "r²SCAN+rVV10 single point of a slab in our DFT code, 5 runs (36 to 86 atoms): 24 to 79 s each on 16 vCPUs (AMD EPYC, Intel Xeon)."]}